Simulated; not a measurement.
{"formula": "YPt2In7", "space_group": "I4/mmm", "property": "plasma frequency and Fermi velocity", "method": {"name": "r²SCAN", "program": "The DFT code and BoltzTraP2 26.3.1", "known_error": "In our tests on 28 metals, its plasma frequencies missed the measured ones by 13% in the median and were mostly too high, most of all in the magnets Fe and FeSn, at 1.7 and 2.6 times the measured."}, "notes": ["BoltzTraP2 interpolated the bands from 638 irreducible k-points. The sums over the Fermi surface are at 300 K, without spin–orbit coupling. The plasma frequency is Drude's, unscreened. All electrons are taken to have one mean free path λ, which isn't calculated. Correlations that make electrons heavier are left out."], "values": {"plasma_frequency_eV": 5.17, "rms_fermi_velocity_1e5_m_per_s": 8.72, "resistivity_times_mean_free_path_1e-16_ohm_m2": 17.4, "lowest_plasma_frequency_eV": 4.16, "highest_plasma_frequency_eV": 5.61, "resistivity_times_mean_free_path_along_best_axis_1e-16_ohm_m2": 15.2, "resistivity_times_mean_free_path_along_worst_axis_1e-16_ohm_m2": 24.5}, "structure": {"cell": {"a": 4.599, "c": 21.607}, "sites": [["Y", "2a", 0, 0, 0], ["Pt", "4e", 0, 0, 0.1739], ["In", "2b", 0, 0, 0.5], ["In", "4d", 0, 0.5, 0.25], ["In", "8g", 0, 0.5, 0.1058]], "relaxed_in": "r²SCAN", "starting_structure": "a guess, made by putting other elements into another crystal's structure, and relaxing or resizing it with learned potentials"}, "ground_state": {"method": "r²SCAN", "program": "dft", "energy_above_hull_meV_per_atom": 0, "magnetic_order": "none"}, "notes_on_the_results": {"notes": ["The plasma frequency is 5.61 eV in the ab plane and 4.16 along c, with a root mean square of 5.17. On their own k-mesh, these sums have 0.31 states per eV and atom at the Fermi level.", "The resistivity times λ is 15.2 × 10⁻¹⁶ Ω m² in the ab plane and 24.5 along c, with a harmonic mean of 17.4."]}, "run_times": {"this_property": ["r²SCAN single point with band energies (10 atoms, 243 k-points, bands at 46 k-points): 22 s on 4 vCPUs (AMD EPYC).", "r²SCAN single point with band energies, 6 runs (10 atoms, 243 k-points): from 11 s (bands at 212 k-points) to 25 s (bands at 638 k-points) on 16 vCPUs (AMD EPYC), summing to 1.8 min.", "BoltzTraP2, band interpolation and Boltzmann transport, 4 runs (10 atoms, 7 bands): from 14 s (212 irreducible k-points) to 19 s (46 irreducible k-points) on 4 vCPUs (AMD EPYC), summing to 65 s.", "Together these used 35 vCPU-minutes."]}}